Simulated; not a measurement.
{"formula": "Ca3HoSb3", "space_group": "Cc", "property": "Bader charges", "method": {"name": "r²SCAN+rVV10, with Bader's analysis of the density", "program": "our DFT code", "known_error": "In our tests on ten compounds of lanthanides with 4f in the core, our DFT code's charge on the lanthanide was 0.03 to 0.08 e higher than VASP's, and no other element's differed by more."}, "notes": ["A Bader charge is not an oxidation state: in a salt it's usually smaller, and in an alloy it also counts how the atoms share the space.", "Our own script averages the atoms' charges, and gives any maximum of the density on a bond between two like atoms of a non-metal or metalloid to those atoms.", "The values leave out spin–orbit coupling.", "The remaining notes are on the crystal's structure and ground state.", "Ho is calculated as trivalent, with its 4f electrons held in the core, so their moment and levels are left out. Its PAW file is pslibrary's, regenerated with an added f projector that was set by agreement with VASP.", "Without spin–orbit coupling, a narrow gap in r²SCAN+rVV10 of a compound of Sb, Te, Hg or Tl can be too wide as well as too narrow.", "With spin–orbit coupling a gap in r²SCAN+rVV10 is usually too narrow, so it needn't be nearer the real one than the gap without.", "The ground state's values with spin–orbit coupling are our DFT code's without it, plus the changes that VASP finds in r²SCAN, since our DFT code can't add it with our PAW files that hold 4f electrons in the core."], "caution": "The crystal's structure or ground state is in some doubt; see the notes after the results.", "structure": {"cell": {"a": 9.353, "b": 13.131, "c": 8.121, "beta": 125.07}, "sites": [["Ca", "4a", 0, 0.0005, 0], ["Ca", "4a", 0.1, 0.2481, 0.2121], ["Ca", "4a", 0.3141, 0.1791, 0.847], ["Ho", "4a", 0.0682, 0.4264, 0.8522], ["Sb", "4a", 0.2408, 0.3811, 0.603], ["Sb", "4a", 0.3188, 0.06, 0.483], ["Sb", "4a", 0.4268, 0.31, 0.2226]], "relaxed_in": "r²SCAN+rVV10", "starting_structure": "a guess, made by putting other elements into another crystal's structure, and relaxing or resizing it with learned potentials"}, "values": {"mean_charges_e": {"Ca": 1.38, "Ho": 1.61, "Sb": -1.92}, "mean_basin_volumes_Å3": {"Ca": 15.1, "Ho": 18.9, "Sb": 46.7}}, "ground_state": {"method": "r²SCAN+rVV10", "program": "our DFT code", "energy_above_hull_meV_per_atom": 0, "magnetic_order_without_4f_moments": "none"}, "notes_on_the_results": {"notes": ["The remaining notes are on the crystal's structure and ground state.", "The ground state's band edges weren't searched for again with spin–orbit coupling, so its gap with that may be too wide."]}, "run_times": {"this_property": ["Our DFT code, r²SCAN+rVV10 single point with Bader charges (14 atoms, 96 k-points): 28 s on 16 vCPUs (Intel Xeon)."]}}